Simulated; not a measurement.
{"formula": "EuMoH5", "space_group": "P2_1/m", "property": "magnetic ground state among collinear orders", "method": {"name": "r²SCAN", "program": "dft", "known_error": "On compounds whose moments are Eu's in our tests, it told rightly whether a magnet has a net moment or is an antiferromagnet in 40 of 65, gave a net moment to 25 of the 51 antiferromagnets, and gave moments to all 6 that have no magnetic order. Its competing phases and elements may have used any of our builds. Put on one zero, their energies agreed within 0.13 meV per atom in nine of ten, but about one magnetic run in fifty ended in another state."}, "notes": ["The moments are spins alone, and a site's is that within a sphere whose radius is about 0.4 of its atom's shortest bond.", "A label such as Eu1 counts that element's sites, in the structure's order.", "The polarisation is averaged over about 0.1 eV.", "r²SCAN can make the volume of a compound of divalent Eu 5% too small.", "r²SCAN can choose the wrong magnetic order in a metal."], "caution": "Some of these results are doubtful; see the notes after them.", "structure": {"cell": {"a": 4.616, "b": 4.91, "c": 12.079, "beta": 90.59}, "sites": [["Eu", "2e", 0.2339, 0.25, 0.4039], ["Eu", "2e", 0.7454, 0.25, 0.0963], ["Mo", "2e", 0.2402, 0.25, 0.6867], ["Mo", "2e", 0.7014, 0.25, 0.815], ["H", "2e", 0.4369, 0.25, 0.921], ["H", "2e", 0.9484, 0.25, 0.5812], ["H", "4f", 0.0214, 0.51, 0.2473], ["H", "4f", 0.1916, 0.51, 0.0792], ["H", "4f", 0.3255, 0.0225, 0.5782], ["H", "4f", 0.4849, 0.516, 0.7446]], "relaxed_in": "r²SCAN", "starting_structure": "a guess, made by putting other elements into another crystal's structure, and relaxing or resizing it with learned potentials"}, "values": {"magnetic_order": "ferromagnetic", "kind_of_order_is_decided_in_this_method": false, "net_moment_μB_per_formula_unit": 7.0, "magnetisation_T": 1.19, "site_moments_μB": {"Eu1": 6.56, "Eu2": 6.57, "Mo2": 0.1}, "spin_polarisation_at_fermi_level_percent": 99, "whole_band_gap_of_the_insulating_spin_eV": 0.33, "list_of_orders": [{"order": "parallel spins", "energy_meV_per_magnetic_atom": 0}, {"order": "spins opposed in none of the Eu1–Eu1 pairs at 4.02 Å, all of the Eu2–Eu2 pairs at 4.06 Å and none of the Eu1–Eu2 pairs at 4.33 Å", "energy_meV_per_magnetic_atom": 2.8}, {"order": "spins opposed in all of the Eu1–Eu1 pairs at 4.02 Å, none of the Eu2–Eu2 pairs at 4.06 Å and none of the Eu1–Eu2 pairs at 4.33 Å", "energy_meV_per_magnetic_atom": 5.9}]}, "ground_state": {"method": "r²SCAN", "program": "dft", "energy_above_hull_meV_per_atom": 0}, "notes_on_the_results": {"notes": ["By their coarse meshes of k-points, the list's energies can be several meV off.", "The magnetic order is undecided, since the lowest states are too close to rank with confidence. One of them has opposed spins and no net moment, and the values are for another.", "This is the lowest state found from 22 collinear starts. The list's distances and energies, per Eu, are from rougher runs with fewer k-points, on the structure relaxed from parallel spins. With the full k-points, and relaxed only where that promised a gain, the best other state lies 2.9 meV per Eu higher. The list leaves out further states, from +8.6 up.", "It is a half-metal, with its gap in the minority spin. r²SCAN puts europium's filled 4f states too high, which often closes a gap, and then makes its magnetic order and spin polarisation unreliable. In that functional the crystal's electrons nearly fill whole bands, so the real one may well be a semiconductor."]}}